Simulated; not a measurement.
{"property": "nucleation of a metal on a surface: a small cluster, flat against heaped", "metal": "W", "atoms": 2, "substrate": "Ir(111)", "series": ["W clusters on Ir(111), by the number of atoms", "Clusters of 2 atoms on Ir(111), by the metal", "Clusters of 2 W atoms, by the substrate"], "slab": "The slab was cut from the bulk crystal, and its lowest 32 atoms are held. Its cell has 64 atoms.", "method": "Plane-wave PAW DFT, with a dipole correction, a 3×3 k-mesh and 0.15 eV of Gaussian smearing, from which the energies are extrapolated to none. r²SCAN+rVV10 (cutoff 570 eV) chose the structures. RPBE (420 eV) and PBEsol (420 eV) relaxed those again wherever they give a value, with no wider search. Each of these has its own lattice constant. In the DFT code each final energy had a search for lower electronic states with collinear spins, which doesn't try every magnetic order. There is no spin–orbit, zero-point or thermal term, and no vibrations were calculated. The free atom is in each method's lowest state, which needn't be the real atom's.", "search": "The learned potentials PET-MAD-S v1.6.0 and PET-OMat-S v1.0.0 (with D3) relaxed 200 random, grown and altered starts, and any that split or came within 4.3 Å of its periodic image was dropped. r²SCAN+rVV10 at 450 eV on a 2×2 k-mesh shifted off Γ began to relax 4 of their low structures, and went on with 1, of which 1 had the full settings. A potential also chose some of the relaxations' steps, but every structure here ends on DFT's own forces (at most 0.06 eV/Å, or 0.08 in the other relaxed methods).", "definitions": "A cluster is heaped if an atom sits on top of others, or stands over 1.2 Å above one and clearly further from the slab, so an upright one counts. Any other is called flat, and can be tilted, puckered or even three-dimensional. Either may be a saddle. One under which a bond of the slab has parted counts apart, as reacted. Reactions, alloying and defects weren't searched for. But for their difference, the energies are of the lower of flat and heaped, and a positive binding is a gain.", "known_errors": "This method missed our own marks against measurements. In r²SCAN+rVV10, dimers' binding on metals had a median error of 47% (0.09 eV; always guessing the measured median gives 34%), too strong in 6 of 14, with the right sign in 10 of 11 changes over 0.1 eV. Lone atoms' binding, nearly all on metals, had a median error of 26% (0.53 eV; always guessing the measured median gives 15%), too strong in 21 of 26, with the right sign in 48 of 62 changes over 0.1 eV. Whether the flat cluster of six is the lower gave the observed wetting in 50 of 59 pairs, and wrongly said 'wets' in 9 and 'does not wet' in 0, while guessing that metals alone are wetted gets 50. No nitride, silica or passivated face was among these. A search of twice the effort from another seed, on 25 random pairs of this sort, ended over 0.1 eV lower for 8 of 129 structures and as much higher for 1 (by at most 1.2 eV, or 11% of that one's binding against free atoms). It found 6 forms that the first hadn't, and missed 3. With a denser mesh (and a metal one layer thicker) or a wider sheet, the binding per atom of 12 clusters of four against free atoms moved by at most 0.09 eV (2%). Heaped less flat moved by at most 0.11 eV (10% of its mean size), but for one case whose new search missed the lowest heap, by 2.0 eV.", "energies_eV": {"binding per atom, against lone adatoms": {"r²SCAN+rVV10": -0.13, "RPBE": -0.16, "PBEsol": -0.13}, "binding of the last atom, against a lone adatom": {"r²SCAN+rVV10": -0.26, "RPBE": -0.31, "PBEsol": -0.26}, "energy per atom over the bulk metal": {"r²SCAN+rVV10": 1.82, "RPBE": 1.68, "PBEsol": 1.86}, "binding per atom, against free atoms": {"r²SCAN+rVV10": 6.53, "RPBE": 5.97, "PBEsol": 7.29}}, "agreement_on_the_sign": {"binding per atom, against lone adatoms": "all 3 methods agree"}, "forms_not_found": {"heaped": "The potentials' search gave no heaped structure, so DFT tried none."}, "structures_in_r²SCAN+rVV10": {"surface_cell_ang": [[10.84, 0.0], [5.42, 9.39]], "flat": {"shape": "a line", "raised_atoms": 0, "distances_between_neighbours_ang": [2.62], "each_atom's_nearest_in_the_slab_ang": ["Ir 2.32, Ir 2.47, Ir 2.51", "Ir 2.32, Ir 2.47, Ir 2.51"], "heights_over_the_clean_slab's_highest_atom_but_H_ang": [1.89, 1.89], "largest_move_of_a_slab_atom_but_H_ang": 0.19, "bader_charge_e": 1.37, "atoms'_Hirshfeld_moments_muB": [0.5, 0.5], "moment_of_the_cell_muB": 1.1, "work_function_eV": 4.4, "binding_within_the_cluster_lifted_off_and_frozen_eV": 2.59, "binding_of_that_frozen_cluster_to_the_slab_eV": 10.47, "distance_to_its_periodic_image_ang": 8.2, "atoms_from_its_middle_ang": ["W 0.65 -1.13 0.00", "W -0.65 1.13 0.00"], "nearest_slab_atoms_ang": ["Ir 0.64 1.95 -1.75", "Ir 2.01 -0.42 -1.75", "Ir -0.91 -0.52 -1.82", "Ir -2.25 1.90 -1.78", "Ir 0.52 -2.90 -1.78"]}}, "lone_adatom": {"binding_against_the_free_atom_eV": {"r²SCAN+rVV10": 6.66, "RPBE": 6.13, "PBEsol": 7.41}, "in_r²SCAN+rVV10": {"each_atom's_nearest_in_the_slab_ang": ["Ir 2.34, Ir 2.34, Ir 2.34"], "heights_over_the_clean_slab's_highest_atom_but_H_ang": [1.74], "largest_move_of_a_slab_atom_but_H_ang": 0.18, "bader_charge_e": 0.86, "atoms'_Hirshfeld_moments_muB": [0.0], "moment_of_the_cell_muB": 0.0, "work_function_eV": 4.56}}, "free_atom's_unpaired_electrons": {"r²SCAN+rVV10": 6.0, "RPBE": 6.0, "PBEsol": 6.0}, "bulk_metal_cohesive_energy_eV": {"r²SCAN+rVV10": 8.35, "RPBE": 7.65, "PBEsol": 9.14}, "clean_slab_in_r²SCAN+rVV10": {"work_function_eV": 5.57}, "run_times": ["search for a cluster's structures on the learned potential PET-MAD-S v1.6.0, 2 runs (65 to 66 atoms): 170 to 232 s each on 8 vCPUs (AMD EPYC, Intel Xeon).", "search for a cluster's structures on the learned potential PET-OMat-S v1.0.0, 2 runs (65 to 66 atoms): 77 to 125 s each on 8 vCPUs (Intel Xeon).", "r²SCAN+rVV10 points of a first look at a cluster (first steps chosen on PET-MAD-S v1.6.0, corrected to them), in the DFT code, 4 runs (65 to 66 atoms): 344 to 457 s each on 8 vCPUs (AMD EPYC 9755, Intel Xeon).", "r²SCAN+rVV10 points of a first look at a cluster (first steps chosen on PET-OMat-S v1.0.0, corrected to them), in the DFT code, 3 runs (65 to 66 atoms): 429 to 1,843 s each on 8 vCPUs (AMD EPYC 9755, Intel Xeon).", "r²SCAN+rVV10 points that relax a cluster, with the search for lower states (first steps chosen on PET-OMat-S v1.0.0, corrected to them), in the DFT code (66 atoms): 1,753 s on 16 vCPUs (Intel Xeon).", "RPBE points that relax a cluster, with the search for lower states (first steps chosen on PET-OMat-S v1.0.0, corrected to them), in the DFT code (66 atoms): 686 s on 16 vCPUs (Intel Xeon).", "PBEsol points that relax a cluster, with the search for lower states (first steps chosen on PET-OMat-S v1.0.0, corrected to them), in the DFT code (66 atoms): 1,476 s on 16 vCPUs (Intel Xeon).", "r²SCAN+rVV10 single points of a cluster lifted off its slab, with the search for lower states, in the DFT code (2 atoms): 213 s on 8 vCPUs (AMD EPYC 9755).", "r²SCAN+rVV10 relaxation of a bulk metal in the DFT code, 2 runs (1 atoms): 11 to 12 s each on 8 vCPUs (AMD EPYC).", "r²SCAN+rVV10 relaxation of a clean slab (64 atoms): 576 s on 16 vCPUs (AMD EPYC).", "test of whether clusters break a slab's bonds, on the learned potential PET-MAD-S v1.6.0 (68 atoms): 71 s on 4 vCPUs (Intel Xeon).", "test of whether clusters break a slab's bonds, on the learned potential PET-OMat-S v1.0.0 (68 atoms): 36 s on 4 vCPUs (Intel Xeon).", "r²SCAN+rVV10 points that relax a cluster, with the search for lower states (first steps chosen on PET-MAD-S v1.6.0, corrected to them), in the DFT code (65 atoms): 853 s on 16 vCPUs (AMD EPYC).", "RPBE relaxation of a bulk metal in the DFT code, 2 runs (1 atoms): 7 to 9 s each on 8 vCPUs (AMD EPYC).", "RPBE relaxation of a clean slab, 2 runs (64 atoms): 17 to 222 s each on 16 vCPUs (AMD EPYC).", "RPBE points that relax a cluster, with the search for lower states (first steps chosen on PET-MAD-S v1.6.0, corrected to them), in the DFT code (65 atoms): 825 s on 16 vCPUs (Intel Xeon).", "PBEsol relaxation of a bulk metal in the DFT code, 2 runs (1 atoms): 8 s each on 8 vCPUs (AMD EPYC).", "PBEsol relaxation of a clean slab, 2 runs (64 atoms): 17 to 204 s each on 16 vCPUs (AMD EPYC).", "PBEsol points that relax a cluster, with the search for lower states (first steps chosen on PET-MAD-S v1.6.0, corrected to them), in the DFT code (65 atoms): 328 s on 16 vCPUs (AMD EPYC).", "r²SCAN+rVV10 single point of a clean slab, with the search for lower states, in the DFT code (64 atoms): 574 s on 16 vCPUs (AMD EPYC).", "r²SCAN+rVV10 states of a free atom in the DFT code (1 atoms): 43 s on 8 vCPUs (AMD EPYC).", "RPBE single point of a clean slab, with the search for lower states, in the DFT code (64 atoms): 209 s on 16 vCPUs (AMD EPYC).", "RPBE states of a free atom in the DFT code (1 atoms): 13 s on 8 vCPUs (AMD EPYC).", "PBEsol single point of a clean slab, with the search for lower states, in the DFT code (64 atoms): 223 s on 16 vCPUs (AMD EPYC).", "PBEsol states of a free atom in the DFT code (1 atoms): 13 s on 8 vCPUs (AMD EPYC)."]}